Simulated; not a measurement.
{"film": "amorphous In–W oxide (In:W = 14:1)", "defect": "one H in an oxygen vacancy", "series": "Single H atoms in oxygen vacancies in amorphous In–W oxide (In:W = 14:1), from site to site", "method": "Plane-wave PAW DFT in our DFT code, at the one k-point (¼, ¼, ¼) and at the film's own fixed lattice. r²SCAN found the structures, with the middle of a smooth cutoff at 330 eV in the searches and then at 540 eV. HSE06, DD-PBE0 and HISS are single points at those structures, at 510 eV. DD-PBE0 has 1/ε∞ = 0.24 of exact exchange, by the film's calculated ε∞, and HISS is a double range-separated hybrid. An even number of electrons was relaxed without spin, and then tested for a lower magnetic state in r²SCAN, but in the hybrids' single points only at saddles with a narrow gap, and where W has about a fifth or more of r²SCAN's highest filled level. \"HSE06, relaxed\" is no single point, but has each structure converged again in HSE06. At each charge DFT relaxed starting structures about the site, and for a full shell that stayed there a learned potential proposed more. The lowest form at the site was taken, which needn't be the lowest in the cell. Where hops were searched, it then settled, step by step, into any lower minimum that it reaches with its electrons kept, either over less than 0.2 eV or, if that minimum is no hop away, by a way no higher than its lowest hop. Values are for the settled form unless they say otherwise. No search was made for single electrons on one or two W ions, which r²SCAN may not hold. Only forms with the H on metal were searched, and a hydroxyl beside trapped electrons may lie lower, as one did by 1.1 eV in r²SCAN in a cell of amorphous SnO₂. Further electrons count as the defect's if a metal within 4.2 Å of the H has a good share of them, so their trap may be a new bond beside it. Some starts at −1 moved metals, an O or the H by 1 to 3 Å to make room for one, and how fast such a form arises is unknown. The learned potential followed up only the first round of those starts, and only where that gave a new or lower form. A hop moves an O or H by over 1.5 Å to another site, or changes what an H is bonded to. It keeps any trapped electrons at every minimum and saddle on its way, and in r²SCAN has a barrier back of at least 0.15 eV. Its barrier is r²SCAN's highest saddle over the start, with no zero-point energy or correction for images. Where it has several, those within 0.1 eV of that one were tested too, and some lower ones, as where its prefactor is large. Its rate adds the waiting time over any of them that lengthens the wait by a quarter or more in some method. An untested one may still be the slowest. A rate is along that one way, and counts no time in any minimum but the start. A hop's end may fall further. A single hop may be undone, so these aren't the activation energies of diffusion. Climbing-image nudged elastic bands (NEBs) ran towards the likeliest neighbouring minima. A saddle was sought at each hump, and any that converged was relaxed down both sides, until saddles, or NEBs with no hump, joined the two ends, or a few rounds had run. The lowest hops found are given, with each sort of end in turn. Rates are from harmonic transition-state theory with quantum modes and no thermal expansion, times Skodje and Truhlar's tunnelling factor for a parabolic barrier. A prefactor is one saddle's rate divided by exp(−barrier/kT), so it includes the zero-point energy, which the barrier leaves out. Every method's rate has r²SCAN's prefactor, in which any other mode within 15 cm⁻¹ of zero counts as 15. The modes are the whole cell's, at the lower cutoff. Structures and charges are r²SCAN's. A metal counts as bonded to O and to H within 2.65 and 2.45 Å for In and 2.55 and 2.25 Å for W. A bond to O is broken or made if it passes that by 0.15 Å on both sides. Coordinates are in Å from the O, the vacant site, the H or the middle of two H.", "film's_making": "The film is modelled by 6 cubic and periodic cells of 156 atoms, with no surface and no hydrogen of their own. They're fully oxidised (In at +3, W at +6), so no cation dopes them, and they have no carriers. A learned potential cooled each from a melt, at 30 K/ps from 1,900 to 700 K, at no pressure. Its cations began mixed at random, and cells so small can't show whether they would separate. 1 more of this film's cells was dropped for beginning to crystallise. r²SCAN relaxed the cells to zero pressure, though a cube keeps a shear stress, mostly of 1 to 2 GPa, and aged them: it put a vacancy (neutral, and +2) or a proton at each O, or a hydride beside each metal atom, relaxed, undid that and relaxed again, and kept forms that were over 0.04 eV lower with no O–O or metal–metal bond. A wider search can still find lower ones. A sputtered or ALD film isn't made so, and its structure may differ.", "known_errors": "A random sample of defects was repeated, across some tens of amorphous oxides of In or Sn with various other cations. At the same structures, 55 r²SCAN barriers differed in VASP by 0.04 eV (root mean square; 5% of their mean). Against the RPA at the same structures, 227 barriers differed by 14% of their mean in r²SCAN, 8% in HSE06, 7% in DD-PBE0 and 18% in HISS (root mean squares). On average r²SCAN's were 7% lower, and HISS's 7% higher. The following tests are of the same methods in amorphous In–Ga–Zn oxides, and not in this film. At 34 sites r²SCAN's search was repeated with twice the effort and another seed. Of their 50 lowest barriers, 37 stayed within 0.05 eV. The rest moved by a median of 24%, and three several-fold, mostly as the defect began in another form. At the full cutoff and with opposite finite differences, 12 hops' r²SCAN prefactors moved by 0.08 of a decade (root mean square; 20%), but the harmonic approximation itself wasn't tested. Converged again in cells eight times as large, in r²SCAN at the lower cutoff, 61 barriers moved by 0.10 eV (root mean square; 12% of their mean), and most where the defect rearranges the film widely. Nine more had saddles whose filled level lay over r²SCAN's conduction edge or within 0.3 eV of it, and at least four of those ionised. Even with their electrons kept at the defect, the nine fell by 25% on average (17% in HSE06 at those structures), and two by over 75%.", "lab_check": "Nothing that this method gives for defects in this film has been checked against measurements. Against six measured amorphous oxides with Sn or Mg, HSE06's gaps were on average 31% too narrow, and HISS's and DD-PBE0's 12 and 15% off (root mean squares). What follows is of the same method in oxides of In, Ga and Zn alone. We found no measured barrier or rate that is known to be this defect's, so these values are unchecked. Models of films' anneals and transistors' drift that were built on like calculations have missed their tests against measurements.", "cell": {"atoms": "In56 W4 O96", "side_Å": 12.7, "film's_density_g/cm³": 7.04}, "site": "cell 4, site 154 (In2W), an O that was chosen at random, apart from its cell's others", "charges": [{"charge": "+1", "start": {"vacant_O_site_in_the_perfect_film": {"its_metals_(and_how_many_O_each_has)": "W at 1.85 Å (6 O), In at 2.15 Å (6 O), In at 2.25 Å (6 O)", "Bader_charge_e": -1.19, "electron's_potential_energy_over_the_mean_at_O_eV": -0.31}, "hydrogen_is": "H on metal", "hydrogen": [{"nearest_O_Å": 2.427, "its_metals": "W at 1.88 Å (5 O), In at 2.05 Å (5 O), In at 2.27 Å (5 O)", "Bader_charge_e": -0.5}]}, "search": "36 relaxations at neighbouring places, 9 NEBs and 15 saddles", "ionising": "It can give electrons to the conduction band, as it becomes a hydroxyl. In r²SCAN the lowest such way found has its top 1.50 eV over the start. That is only an upper bound, and has no rate, since the band lies well over its true edge at this k-point.", "hops": "None with a converged saddle and its electrons trapped all the way was found within about 3 eV, which doesn't show that there is none."}], "note_on_the_runs": "A run of rough relaxations has up to four, with the time of all and the steps of the longest.", "run_times": ["rough r²SCAN relaxations of a search, in our DFT code, 9 runs (156 atoms): 554 to 961 s each on 4 vCPUs (AMD EPYC).", "rough r²SCAN bands, with their saddles and descents, in our DFT code, 9 runs (156 atoms): 835 to 7,108 s each on 4 vCPUs (AMD EPYC, Intel Xeon).", "r²SCAN saddle search and single point, in our DFT code (156 atoms): 400 s on 8 vCPUs (AMD EPYC)."]}